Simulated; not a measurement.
{"series": "Thermal ALD from TiF4 and SiH4", "what_changes": "the film or its face", "about": "These values are gathered from the members' own records, and the series may have further members that aren't given here. A pair of members is compared in the methods that have both. The methods disagree on it if two put it in opposite orders, each by more than any stated margin, and it's otherwise too close to tell if one is within that margin. Signs are counted likewise. A percentage is null where the mean size is within the margin. Agreement between methods doesn't show that they're right.", "quantities": [{"quantity": "the lowest temperature at which the film grows, limited or not, in K", "methods_and_checks": ["Our own mean-field simulations of thermal ALD on one face of the film, every 25 °C from 50 to 650 °C, with rate constants from plane-wave DFT: rev-vdW-DF2's structures and vibrations, and each functional's single points. Doses are 10 Pa of the precursor for 2 s and 100 Pa of each co-reactant for 10 s. optB88-vdW is close kin to rev-vdW-DF2, and RPBE has no dispersion, which can give a molecule a false barrier to landing. The model has only the film's own surface and buries free carbon only where a quantity says so, so it can miss the decomposition that ends a real window. It assumes that by-products never return, so that an uphill cycle can run, that a dose of Si or B limits itself, and that just one layer of a compound film can react in a cycle, and mixes freely. It also assumes that H and a co-reactant's own species don't crowd the precursor's, though in DFT's layers they do. Many windows rest on that, so a note gives rev-vdW-DF2's value with shared crowding where it differs. Each cycle has its own list of steps, whose choice can change a carbon-bearing precursor's growth hundreds of times, and decide whether there is any. A full layer can jam, since a step's products need their whole size in it, which can give a false lack of growth. Growth counts as the film's where it's near its composition, the precursor doesn't go on depositing with its residues, and no one foreign solid stays favoured, with over one atom a nm² of its foreign elements on the face, through all the doses (in unlimited growth, the precursor's) of the last cycle, or of most of the last ones where they swing. One usually is after some dose, so a real film may be impure. Growth doesn't count as self-limited where a longer dose of the precursor, or of a co-reactant with Al or Zn, was found to raise the deposit steeply, to several layers. All four functionals put every checked deposition from a halide, a carbonyl or RuO4 too far uphill, by about half of its enthalpy's mean size, so a lack of growth, or etching, may be false even where they agree. This model missed our pass mark against published processes (70% of each outcome right, and temperatures within 50 K, better than guessing their median and 75% in order). So did an earlier version, whose cases guided its changes. It ran at its own doses, on flat faces, and is fitted to no case, but wasn't built blind to any. Growth counted, self-limited or not, at any temperature that the paper tried, unless one foreign solid stayed favoured. The figures are rev-vdW-DF2's. Its new cases are too few for a pass. Of 6 processes that grew the metal, it grew it in 3, but all of those are just old cases with one more dose. In 6 that grew an oxide or a nitride, it grew no metal, but nothing else either. For 7 precursors, its temperatures of decomposition were a mean 219 K from the published ones (42% of the absolute temperature; +162 K with its sign), or 120 K (23%; +40 K) if their carbon can become graphite, against 85 K for guessing their median. Many of the published ones are only upper bounds, and one is disputed. On the old cases, which are no test of the changes, it grew the metal in 19 of the 24 that did (RPBE in 4, and rev-vdW-DF2 in 2 if every adsorbate crowds every other), and wrongly in 3 of the 11 that didn't. It was off by 78 K (16%; +58 K) in 18 lowest reported temperatures of growth, against 47 K for guessing, and by 267 K (50%; +255 K) in 8 of decomposition, or 126 K (24%; +37 K) with graphite, against 86 K. Temperatures outside 50 to 650 °C count as those ends, and without graphite 9 of the 15 precursors didn't decompose below 650 °C. Most of the processes that grew the metal burn the ligands of Ru, Rh or Ir, and none confirms the model's growth from a chloride, or of a silicide or an aluminide. The model also missed our pass mark on published processes for Co, Cu, Ni, Pt, W and four nitrides, with no silicide or aluminide among them. They were listed beforehand, but the model was then changed after runs on closely related cycles, and a few weren't calculated. In rev-vdW-DF2 it grew the metal in 13 of 15 that did (7 if every adsorbate crowds every other, and 4 in RPBE), though two of those were only a Cu precursor's own decomposition. The count stayed at 13 until more of nitrogen's steps were added, which made it 14, but that came after these results had been seen, so the gain is no test. It grew the metal in just 2 of 12 more that had been set aside as poorer tests. It grew a conducting nitride in 2 of 10 that did, and only from 450 °C. Of 28 that gave an oxide, another nitride or nothing, it wrongly grew the conductor in 11 (4 with that crowding), and nothing in 14. With O₂ or O₃ as the only co-reactant, all 12 processes of Co, Cu, Ni and W really gave oxides, but it gave the metal in 7. It was off by a mean 122 K (23% of the absolute temperature; +89 K with its sign) in 11 lowest reported temperatures of growth, most of all on the nitrides, against 79 K for guessing their median. In 11 temperatures of decomposition, many only bounds and none on Cu or Ni, it was off by 264 K (51%; +264 K), or 135 K (26%; +84 K) with graphite, against 66 K. Those figures count as 650 °C the 2 that didn't grow below that, and the 7 that didn't decompose (1 with graphite)."], "members": [{"member": "C49-TiSi₂(021)", "note": "None up to 923 K in RPBE. With shared crowding, 548 K. TiF3 leaves as fast as its vapour pressure in the model allows at 375 to 450 °C in r²SCAN+rVV10; 325 to 350 °C in optB88-vdW. That rate is an upper bound, and the pressure can be several powers of ten off, so any etching, onset or end of growth there is unsure. In rev-vdW-DF2 at 350 to 400 °C a dose converts or removes nearly all of the main solid in the one layer within reach, so with a deeper reach it might go on.", "rev-vdW-DF2": 473.0, "optB88-vdW": 423.0}, {"member": "C54-TiSi₂(111)", "note": "None up to 923 K in RPBE. With shared crowding, none. TiF3 leaves as fast as its vapour pressure in the model allows at 375 to 425 °C in r²SCAN+rVV10; 325 to 350 °C in optB88-vdW. That rate is an upper bound, and the pressure can be several powers of ten off, so any etching, onset or end of growth there is unsure. In rev-vdW-DF2 at 375 to 400 °C a dose converts or removes nearly all of the main solid in the one layer within reach, so with a deeper reach it might go on. Near or below the simulated amounts of F* and Si*, DFT's layers rebuild the face or react, so their saturation is unsure, and a real face may go on reacting.", "rev-vdW-DF2": 523.0, "optB88-vdW": 498.0}, {"member": "C54-TiSi₂(131)", "note": "With shared crowding, 698 K. That rate is an upper bound, and the pressure can be several powers of ten off, so any etching, onset or end of growth there is unsure. Near or below the simulated amounts of Si*, DFT's layers rebuild the face or react, so their saturation is unsure, and a real face may go on reacting.", "rev-vdW-DF2": 673.0, "optB88-vdW": 673.0, "RPBE": 648.0}, {"member": "Ti₅Si₃(0001)", "note": "None up to 923 K in rev-vdW-DF2, r²SCAN+rVV10 and optB88-vdW. TiF3 leaves as fast as its vapour pressure in the model allows at 375 to 500 °C in r²SCAN+rVV10; 325 to 400 °C in optB88-vdW. That rate is an upper bound, and the pressure can be several powers of ten off, so any etching, onset or end of growth there is unsure. Whether the film grows up to 400 °C in rev-vdW-DF2 is reversed if a metal atom can join or leave the film with one halogen, as at a kink. In rev-vdW-DF2 at 375 to 400 °C a dose converts or removes nearly all of the main solid in the one layer within reach, so with a deeper reach it might go on.", "RPBE": 473.0}]}, {"quantity": "the width of the film's window of self-limited growth up to 400 °C, in K (25 for each temperature in it)", "methods_and_checks": ["Our own mean-field simulations of thermal ALD on one face of the film, every 25 °C from 50 to 650 °C, with rate constants from plane-wave DFT: rev-vdW-DF2's structures and vibrations, and each functional's single points. Doses are 10 Pa of the precursor for 2 s and 100 Pa of each co-reactant for 10 s. optB88-vdW is close kin to rev-vdW-DF2, and RPBE has no dispersion, which can give a molecule a false barrier to landing. The model has only the film's own surface and buries free carbon only where a quantity says so, so it can miss the decomposition that ends a real window. It assumes that by-products never return, so that an uphill cycle can run, that a dose of Si or B limits itself, and that just one layer of a compound film can react in a cycle, and mixes freely. It also assumes that H and a co-reactant's own species don't crowd the precursor's, though in DFT's layers they do. Many windows rest on that, so a note gives rev-vdW-DF2's value with shared crowding where it differs. Each cycle has its own list of steps, whose choice can change a carbon-bearing precursor's growth hundreds of times, and decide whether there is any. A full layer can jam, since a step's products need their whole size in it, which can give a false lack of growth. Growth counts as the film's where it's near its composition, the precursor doesn't go on depositing with its residues, and no one foreign solid stays favoured, with over one atom a nm² of its foreign elements on the face, through all the doses (in unlimited growth, the precursor's) of the last cycle, or of most of the last ones where they swing. One usually is after some dose, so a real film may be impure. Growth doesn't count as self-limited where a longer dose of the precursor, or of a co-reactant with Al or Zn, was found to raise the deposit steeply, to several layers. All four functionals put every checked deposition from a halide, a carbonyl or RuO4 too far uphill, by about half of its enthalpy's mean size, so a lack of growth, or etching, may be false even where they agree. This model missed our pass mark against published processes (70% of each outcome right, and temperatures within 50 K, better than guessing their median and 75% in order). So did an earlier version, whose cases guided its changes. It ran at its own doses, on flat faces, and is fitted to no case, but wasn't built blind to any. Growth counted, self-limited or not, at any temperature that the paper tried, unless one foreign solid stayed favoured. The figures are rev-vdW-DF2's. Its new cases are too few for a pass. Of 6 processes that grew the metal, it grew it in 3, but all of those are just old cases with one more dose. In 6 that grew an oxide or a nitride, it grew no metal, but nothing else either. For 7 precursors, its temperatures of decomposition were a mean 219 K from the published ones (42% of the absolute temperature; +162 K with its sign), or 120 K (23%; +40 K) if their carbon can become graphite, against 85 K for guessing their median. Many of the published ones are only upper bounds, and one is disputed. On the old cases, which are no test of the changes, it grew the metal in 19 of the 24 that did (RPBE in 4, and rev-vdW-DF2 in 2 if every adsorbate crowds every other), and wrongly in 3 of the 11 that didn't. It was off by 78 K (16%; +58 K) in 18 lowest reported temperatures of growth, against 47 K for guessing, and by 267 K (50%; +255 K) in 8 of decomposition, or 126 K (24%; +37 K) with graphite, against 86 K. Temperatures outside 50 to 650 °C count as those ends, and without graphite 9 of the 15 precursors didn't decompose below 650 °C. Most of the processes that grew the metal burn the ligands of Ru, Rh or Ir, and none confirms the model's growth from a chloride, or of a silicide or an aluminide. The model also missed our pass mark on published processes for Co, Cu, Ni, Pt, W and four nitrides, with no silicide or aluminide among them. They were listed beforehand, but the model was then changed after runs on closely related cycles, and a few weren't calculated. In rev-vdW-DF2 it grew the metal in 13 of 15 that did (7 if every adsorbate crowds every other, and 4 in RPBE), though two of those were only a Cu precursor's own decomposition. The count stayed at 13 until more of nitrogen's steps were added, which made it 14, but that came after these results had been seen, so the gain is no test. It grew the metal in just 2 of 12 more that had been set aside as poorer tests. It grew a conducting nitride in 2 of 10 that did, and only from 450 °C. Of 28 that gave an oxide, another nitride or nothing, it wrongly grew the conductor in 11 (4 with that crowding), and nothing in 14. With O₂ or O₃ as the only co-reactant, all 12 processes of Co, Cu, Ni and W really gave oxides, but it gave the metal in 7. It was off by a mean 122 K (23% of the absolute temperature; +89 K with its sign) in 11 lowest reported temperatures of growth, most of all on the nitrides, against 79 K for guessing their median. In 11 temperatures of decomposition, many only bounds and none on Cu or Ni, it was off by 264 K (51%; +264 K), or 135 K (26%; +84 K) with graphite, against 66 K. Those figures count as 650 °C the 2 that didn't grow below that, and the 7 that didn't decompose (1 with graphite)."], "members": [{"member": "C49-TiSi₂(021)", "note": "With shared crowding, 150 K. TiF3 leaves as fast as its vapour pressure in the model allows at 375 to 450 °C in r²SCAN+rVV10; 325 to 350 °C in optB88-vdW. That rate is an upper bound, and the pressure can be several powers of ten off, so any etching, onset or end of growth there is unsure. In rev-vdW-DF2 at 350 to 400 °C a dose converts or removes nearly all of the main solid in the one layer within reach, so with a deeper reach it might go on.", "RPBE": 0.0}, {"member": "C54-TiSi₂(111)", "note": "With shared crowding, 0 K. TiF3 leaves as fast as its vapour pressure in the model allows at 375 to 425 °C in r²SCAN+rVV10; 325 to 350 °C in optB88-vdW. That rate is an upper bound, and the pressure can be several powers of ten off, so any etching, onset or end of growth there is unsure. In rev-vdW-DF2 at 375 to 400 °C a dose converts or removes nearly all of the main solid in the one layer within reach, so with a deeper reach it might go on. Near or below the simulated amounts of F* and Si*, DFT's layers rebuild the face or react, so their saturation is unsure, and a real face may go on reacting.", "RPBE": 0.0}, {"member": "C54-TiSi₂(131)", "note": "With shared crowding, 0 K. That rate is an upper bound, and the pressure can be several powers of ten off, so any etching, onset or end of growth there is unsure. Near or below the simulated amounts of Si*, DFT's layers rebuild the face or react, so their saturation is unsure, and a real face may go on reacting."}, {"member": "Ti₅Si₃(0001)", "note": "With shared crowding, 25 K. TiF3 leaves as fast as its vapour pressure in the model allows at 375 to 500 °C in r²SCAN+rVV10; 325 to 400 °C in optB88-vdW. That rate is an upper bound, and the pressure can be several powers of ten off, so any etching, onset or end of growth there is unsure. Whether the film grows up to 400 °C in rev-vdW-DF2 is reversed if a metal atom can join or leave the film with one halogen, as at a kink. In rev-vdW-DF2 at 375 to 400 °C a dose converts or removes nearly all of the main solid in the one layer within reach, so with a deeper reach it might go on.", "rev-vdW-DF2": 0.0, "optB88-vdW": 0.0}]}]}